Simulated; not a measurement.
{"series": "On CdF₂(111), one Cd atom takes one NH₃ after another", "what_changes": "their number", "about": "These values are gathered from the members' own records, and the series may have further members that aren't given here. A pair of members is compared in the methods that have both. The methods disagree on it if two put it in opposite orders, each by more than any stated margin, and it's otherwise too close to tell if one is within that margin. Signs are counted likewise. A percentage is null where the mean size is within the margin. Agreement between methods doesn't show that they're right.", "quantities": [{"quantity": "the energy of the whole removal from this site, in eV", "methods_and_checks": ["A model of a step in thermal atomic layer etching. Materials and reagents are varied systematically, so this pair needn't be a known or workable etch. Each value is the energy of its equation's right side less the left, so a large positive one is a very unfavourable step. What isn't in square brackets is a gas. Each gas is the one written molecule, though some would condense or form dimers, as those of Al and Ga do strongly. Plane-wave PAW DFT, with no zero-point terms. Learned potentials proposed the structures, r²SCAN+rVV10 converged them, and any other method is a single point on those. RPBE has no dispersion term, so can put a state that dispersion binds, as it does a large adsorbed molecule, far too high. This sort of step hasn't been checked against measurements on surfaces. With two or more ligands on the atom, one search alone can miss a far lower form. "], "members": [{"member": "1", "note": "[surface] + NH₃ → [vacancy] + CdF₂(NH₃).", "r²SCAN+rVV10": 3.95, "HSE06-D3(BJ)": 3.44, "rev-vdW-DF2": 3.07, "RPBE": 1.87, "ωB97M-V": 3.92}, {"member": "2", "note": "[surface] + 2 NH₃ → [vacancy] + CdF₂(NH₃)₂.", "r²SCAN+rVV10": 3.16, "HSE06-D3(BJ)": 2.71, "rev-vdW-DF2": 2.41, "RPBE": 1.42, "ωB97M-V": 3.16}], "agreement": {"margin": 0.03, "all methods but RPBE": {"on_each_member's_sign": {"agree": 2, "disagree": 0}, "on_each_pair's_order": {"agree": 1, "disagree": 0}}, "all methods": {"on_each_member's_sign": {"agree": 2, "disagree": 0}, "on_each_pair's_order": {"agree": 1, "disagree": 0}}, "HSE06-D3(BJ) against r²SCAN+rVV10": {"on_each_member's_sign": {"agree": 2, "disagree": 0}, "on_each_pair's_order": {"agree": 1, "disagree": 0}, "mean_difference": -0.48, "mean_absolute_difference_as_percent_of_the_mean_size": 13.5, "mean_absolute_difference_in_changes_between_members_as_percent_of_their_mean_size": 7.6}, "rev-vdW-DF2 against r²SCAN+rVV10": {"on_each_member's_sign": {"agree": 2, "disagree": 0}, "on_each_pair's_order": {"agree": 1, "disagree": 0}, "mean_difference": -0.815, "mean_absolute_difference_as_percent_of_the_mean_size": 22.9, "mean_absolute_difference_in_changes_between_members_as_percent_of_their_mean_size": 16.5}, "ωB97M-V against r²SCAN+rVV10": {"on_each_member's_sign": {"agree": 2, "disagree": 0}, "on_each_pair's_order": {"agree": 1, "disagree": 0}, "mean_difference": -0.015, "mean_absolute_difference_as_percent_of_the_mean_size": 0.4, "mean_absolute_difference_in_changes_between_members_as_percent_of_their_mean_size": 3.8}, "RPBE against r²SCAN+rVV10": {"on_each_member's_sign": {"agree": 2, "disagree": 0}, "on_each_pair's_order": {"agree": 1, "disagree": 0}, "mean_difference": -1.91, "mean_absolute_difference_as_percent_of_the_mean_size": 53.7, "mean_absolute_difference_in_changes_between_members_as_percent_of_their_mean_size": 43.0}}}, {"quantity": "the energy of the whole removal from the bulk crystal, in eV", "methods_and_checks": ["A model of a step in thermal atomic layer etching. Materials and reagents are varied systematically, so this pair needn't be a known or workable etch. Each value is the energy of its equation's right side less the left, so a large positive one is a very unfavourable step. What isn't in square brackets is a gas. Each gas is the one written molecule, though some would condense or form dimers, as those of Al and Ga do strongly. Plane-wave PAW DFT, with no zero-point terms. Learned potentials proposed the structures, r²SCAN+rVV10 converged them, and any other method is a single point on those. RPBE has no dispersion term, so can put a state that dispersion binds, as it does a large adsorbed molecule, far too high. This sort of step hasn't been checked against measurements on surfaces. With two or more ligands on the atom, one search alone can miss a far lower form. "], "members": [{"member": "1", "note": "[Cd's share of the crystal] + NH₃ → CdF₂(NH₃).", "r²SCAN+rVV10": 2.47, "HSE06-D3(BJ)": 2.17, "rev-vdW-DF2": 1.81, "RPBE": 0.96, "ωB97M-V": 2.4}, {"member": "2", "note": "[Cd's share of the crystal] + 2 NH₃ → CdF₂(NH₃)₂.", "r²SCAN+rVV10": 1.69, "HSE06-D3(BJ)": 1.45, "rev-vdW-DF2": 1.16, "RPBE": 0.51, "ωB97M-V": 1.64}], "agreement": {"margin": 0.03, "all methods but RPBE": {"on_each_member's_sign": {"agree": 2, "disagree": 0}, "on_each_pair's_order": {"agree": 1, "disagree": 0}}, "all methods": {"on_each_member's_sign": {"agree": 2, "disagree": 0}, "on_each_pair's_order": {"agree": 1, "disagree": 0}}, "HSE06-D3(BJ) against r²SCAN+rVV10": {"on_each_member's_sign": {"agree": 2, "disagree": 0}, "on_each_pair's_order": {"agree": 1, "disagree": 0}, "mean_difference": -0.27, "mean_absolute_difference_as_percent_of_the_mean_size": 13.0, "mean_absolute_difference_in_changes_between_members_as_percent_of_their_mean_size": 7.7}, "rev-vdW-DF2 against r²SCAN+rVV10": {"on_each_member's_sign": {"agree": 2, "disagree": 0}, "on_each_pair's_order": {"agree": 1, "disagree": 0}, "mean_difference": -0.595, "mean_absolute_difference_as_percent_of_the_mean_size": 28.6, "mean_absolute_difference_in_changes_between_members_as_percent_of_their_mean_size": 16.7}, "ωB97M-V against r²SCAN+rVV10": {"on_each_member's_sign": {"agree": 2, "disagree": 0}, "on_each_pair's_order": {"agree": 1, "disagree": 0}, "mean_difference": -0.06, "mean_absolute_difference_as_percent_of_the_mean_size": 2.9, "mean_absolute_difference_in_changes_between_members_as_percent_of_their_mean_size": 2.6}, "RPBE against r²SCAN+rVV10": {"on_each_member's_sign": {"agree": 2, "disagree": 0}, "on_each_pair's_order": {"agree": 1, "disagree": 0}, "mean_difference": -1.35, "mean_absolute_difference_as_percent_of_the_mean_size": 64.7, "mean_absolute_difference_in_changes_between_members_as_percent_of_their_mean_size": 42.3}}}]}